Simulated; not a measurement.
{"material": "Pm-3m RbHgF₃(110) on I-42d CuGaSe₂(110)", "family": "junctions of semiconductors and insulators", "design": {"substrate": "CuGaSe2", "film": "RbHgF3", "fit": 1}, "method": "One abrupt interface between two stoichiometric slabs in vacuum, at 0 K, with the film strained to the substrate. Indices are on the axes of each space group's standard setting. Each crystal was relaxed beforehand in r²SCAN+rVV10 in VASP. The learned potential PET-MAD ranked its faces and endings, and with D3 chose the arrangement, and but for magnetic metals and some other magnets set the film's thinning and inner displacements and each slab's far face, which DFT holds as they are. r²SCAN+rVV10 in our DFT code (PAW, 480 eV, dipole correction) relaxed up to 6 Å on each side of the interface, and the same atoms of each slab alone, for up to three pairs of endings. The values are those of the pair with the highest work of separation less the cost of its two cuts, which is the potential's less what the bare slabs gain in DFT. Band edges are those of the unstrained bulk crystals in HSE06, plus any spin–orbit shift from r²SCAN in VASP, lined up by the atoms' potentials in each slab's middle, and followed to the interface along any field there.", "check_against_measurements": {"summary": "The valence offsets were compared with published measurements on 103 pairs, whatever face was measured, and the conduction offsets on 40, many of them derived from measured gaps. They were 0.91 and 0.93 eV off (root mean square). Half of the valence offsets were within 0.38 eV, but 19 missed by over 1 eV, and the worst by 3.9 eV. Sorted afterwards, those with a face that is said to be made neutral by a partly filled plane, or with a warning of a field, did no better than predicting no change, and those with a gap of over 6 eV were about 1.2 eV off. The work and the dipole are unchecked. About a fifth of the library was added after this comparison: most of its magnets, ordered alloys and semimetals, every crystal of over 24 atoms, and those with Pr, Nd or a noble gas.", "properties": {"valence offset": {"bar": "missed, with a mean error in a change of 0.92 eV, against a bar of 0.35 and 1.76 for predicting no change", "least_change_taken_as_resolved": "0.95 eV"}, "conduction offset": {"bar": "missed, with a mean error in a change of 0.70 eV, against a bar of 0.35 and 1.42 for predicting no change", "least_change_taken_as_resolved": "0.95 eV"}}}, "known_limit": "Our DFT code often warns that a k-mesh, which is shifted off Γ, lacks the crystal's symmetry. For 107 bulk crystals with that warning, the HSE06 gaps were within 0.1 eV of VASP's. Its effect on the slabs is untested.", "warnings": ["Nothing tests how far the two crystals would react in time, or whether this interface could be grown. Other faces, endings or oxygen contents can give very different values."], "caution": "Some of these results are doubtful; see the notes after them.", "substrate": {"formula": "CuGaSe2", "space_group": "I-42d", "lattice_lengths_A": [5.594, 5.594, 11.04], "face": "(110)", "cells_in_the_ending": 1, "outer_planes_before_relaxing": "CuGaSe₂, CuGaSe₂ at 2.0 Å", "on_the_relaxed_bare_face": "each element's outermost atom lies at a depth of 0.0 Å for Se, 0.9 Å for Ga and 0.9 Å for Cu", "hse06_gap_eV": 1.36, "r2scan_rvv10_gap_without_spin_orbit_coupling_eV": 0.59, "spin_orbit_coupling_included": true, "bare_ionisation_energy_eV": 5.6, "bare_electron_affinity_eV": 4.24}, "film": {"formula": "RbHgF3", "space_group": "Pm-3m", "lattice_lengths_A": [4.53, 4.53, 4.53], "face": "(110)", "cells_in_the_ending": 1, "outer_planes_before_relaxing": "F, RbHgF at 1.6 Å (the cut goes through a plane of F₂, and leaves it partly filled, with F)", "on_the_relaxed_bare_face": "each element's outermost atom lies at a depth of 0.0 Å for F, 1.1 Å for Hg and 1.2 Å for Rb", "note": "The lattice lengths are the unstrained crystal's, and the bare levels the strained film's.", "hse06_gap_eV": 2.22, "r2scan_rvv10_gap_without_spin_orbit_coupling_eV": 1.08, "spin_orbit_coupling_included": true, "bare_ionisation_energy_eV": 7.29, "bare_electron_affinity_eV": 5.07}, "fit": "3 cells of RbHgF₃(110) on 2 of CuGaSe₂(110), with [1-11] along [1-10], in 87.3 Å² and 201 atoms; the film is strained by +0.8% and −0.5% in the plane and −0.2% along its normal", "values": {"valence_offset_eV": -1.56, "conduction_offset_eV": -0.7, "work_of_separation_J_per_m2": 0.95, "shortest_distance_across_A": 1.82, "interface_dipole_eV": 0.14, "alignment": "staggered (type II), with the lower conduction edge in RbHgF₃ and the higher valence edge in CuGaSe₂"}, "standard_errors": {"valence_offset_eV": 0.2, "conduction_offset_eV": 0.2, "interface_dipole_eV": 0.2}, "definitions": {"valence_offset_eV": "The film's valence edge less the substrate's.", "conduction_offset_eV": "The film's conduction edge less the substrate's.", "work_of_separation_J_per_m2": "The energy to part the interface into two relaxed slabs, with the film still strained.", "shortest_distance_across_A": "The shortest distance between an atom of the substrate and one of the film.", "interface_dipole_eV": "How far joining raises the film's levels against the substrate's, from where a common vacuum level puts them.", "standard_errors": "Rough allowances for tied endings, a field in a slab, charge in r²SCAN's bands or a semimetal's gap on the k-mesh. They aren't statistical, and leave out the method's own error."}, "search": ["the learned potential PET-MAD, with D3's dispersion, relaxed 32 placings, and has a work of separation of 0.98 J/m² for this one", "CuGaSe₂ ends, before relaxing and in one cell of its face, in CuGaSe₂, CuGaSe₂ at 2.0 Å", "RbHgF₃ ends, before relaxing and in one cell of its face, in F, RbHgF at 1.6 Å (the cut goes through a plane of F₂, and leaves it partly filled, with F)"], "other_endings": [], "bonding": "shortest distance across 1.82 Å (F–Ga, the film's atom first); contacts within 1.17 times their covalent radii and 0.7 Å of both atoms' shortest: F–Ga 2.3 per nm² at 1.82–1.84 Å, F–Cu 2.3 per nm² at 2.06–2.12 Å, Hg–Se 2.3 per nm² at 2.54–2.69 Å, Rb–Se 2.3 per nm² at 3.28–3.52 Å", "structure": {"cell_A": [[4.608, 6.431, 0.0], [-8.974, 6.431, 0.0], [0.0, 0.0, 60.48]], "symbols": "Se Cu Ga Se Se Cu Ga Se Se Cu Ga Se Se Cu Ga Se Se Cu Ga Se Se Cu Ga Se Se Cu Ga Se Se Cu Ga Se Se Cu Ga Se Se Cu Ga Se Se Cu Ga Se Se Cu Ga Se Se Cu Ga Se Se Cu Ga Se Se Cu Ga Se Se Cu Ga Se Se Cu Ga Se Se Cu Ga Se Se Cu Ga Se Se Cu Ga Se Se Cu Ga Se Se Cu Ga Se Se Cu Ga Se Se Cu Ga Se F Rb Hg F F F Rb Hg F F F Rb Hg F F F Rb Hg F F F Rb Hg F F F Rb Hg F F F Rb Hg F F F Rb Hg F F F Rb Hg F F F Rb Hg F F F Rb Hg F F F Rb Hg F F F Rb Hg F F F Rb Hg F F F Rb Hg F F F Rb Hg F F F Rb Hg F F F Rb Hg F F F Rb Hg F F F Rb Hg F F F Rb Hg F F", "substrate_atoms": 96, "positions_from_the_learned_potential_A": [[-1.15, 5.7, 8.16], [-3.68, 9.84, 8.76], [-5.9, 6.82, 8.74], [-5.58, 8.9, 7.82], [0.1, 2.42, 10.17], [-6.47, 9.46, 9.96], [-2.25, 6.43, 10.16], [2.31, 5.52, 10.17], [-5.54, 8.83, 12.1], [-5.59, 6.42, 12.11], [-3.25, 9.66, 12.13], [-1.07, 5.65, 12.15], [2.34, 5.64, 14.09], [-2.18, 6.43, 14.11], [2.3, 3.22, 14.11], [0.02, 2.4, 14.12], [-1.07, 5.61, 16.07], [-3.27, 9.65, 16.08], [-5.58, 6.43, 16.08], [-5.54, 8.85, 16.1], [0.04, 2.42, 18.05], [2.3, 3.22, 18.06], [-2.18, 6.43, 18.06], [2.33, 5.61, 18.08], [-5.56, 8.83, 20.03], [-5.58, 6.43, 20.04], [-3.27, 9.65, 20.04], [-1.05, 5.64, 20.06], [2.34, 5.64, 22.0], [-2.18, 6.43, 22.02], [2.3, 3.22, 22.02], [0.02, 2.4, 22.03], [-1.07, 5.61, 23.98], [-3.27, 9.65, 24.0], [-5.58, 6.43, 24.0], [-5.54, 8.85, 24.01], [0.03, 2.43, 25.95], [2.29, 3.23, 25.95], [-2.17, 6.43, 25.99], [2.31, 5.62, 26.02], [-5.54, 8.81, 27.85], [-5.55, 6.41, 27.98], [-3.28, 9.68, 27.96], [-1.11, 5.62, 28.01], [2.37, 5.6, 30.08], [-0.02, 0.02, 29.84], [2.22, 3.22, 29.74], [-0.04, 2.42, 29.93], [-7.94, 5.7, 8.16], [-1.49, 3.41, 8.76], [0.89, 6.82, 8.74], [-3.4, 2.47, 7.82], [-2.09, 8.85, 10.17], [0.32, 9.46, 9.96], [4.54, 6.43, 10.16], [-4.49, 5.52, 10.17], [1.25, 8.83, 12.1], [1.21, 6.42, 12.11], [-1.07, 3.23, 12.13], [-7.86, 5.65, 12.15], [-4.45, 5.64, 14.09], [-0.0, 0.0, 14.11], [0.12, 9.65, 14.11], [-2.16, 8.83, 14.12], [-3.25, 12.05, 16.07], [-1.09, 3.22, 16.08], [1.21, 6.43, 16.08], [-3.36, 2.42, 16.1], [-2.14, 8.85, 18.05], [-4.49, 3.22, 18.06], [-0.0, 0.0, 18.06], [-4.47, 5.61, 18.08], [1.23, 8.83, 20.03], [1.21, 6.43, 20.04], [-1.09, 3.22, 20.04], [-7.84, 5.64, 20.06], [-4.45, 5.64, 22.0], [-0.0, 0.0, 22.02], [-4.49, 3.22, 22.02], [-2.16, 8.83, 22.03], [-3.25, 12.05, 23.98], [-1.09, 3.22, 24.0], [1.21, 6.43, 24.0], [-3.36, 2.42, 24.01], [-2.16, 8.85, 25.96], [0.09, 9.66, 25.93], [0.0, 0.01, 25.99], [-4.46, 5.62, 25.99], [1.23, 8.79, 27.84], [1.14, 6.4, 27.99], [-1.12, 3.19, 27.95], [-7.83, 5.66, 27.94], [-4.63, 5.7, 30.05], [-2.44, 6.6, 29.73], [-4.52, 3.36, 29.7], [-2.19, 8.96, 29.96], [-6.05, 6.76, 52.66], [-3.78, 7.98, 51.49], [-6.09, 4.92, 51.65], [-3.75, 10.95, 51.49], [-1.5, 9.5, 50.5], [-6.09, 6.32, 49.72], [-3.74, 11.39, 48.43], [-1.52, 8.22, 48.53], [-3.78, 8.42, 48.49], [-6.07, 6.61, 46.91], [-1.51, 9.82, 46.91], [-3.79, 8.21, 45.32], [-6.1, 5.0, 45.32], [-3.75, 11.43, 45.32], [-1.51, 9.82, 43.72], [-6.07, 6.61, 43.72], [-3.75, 11.43, 42.12], [-1.53, 8.21, 42.12], [-3.79, 8.21, 42.12], [-6.07, 6.61, 40.52], [-1.51, 9.82, 40.52], [-3.79, 8.21, 38.92], [-6.1, 5.0, 38.92], [-3.75, 11.43, 38.92], [-1.51, 9.82, 37.32], [-6.07, 6.61, 37.32], [-3.73, 11.36, 35.82], [-1.53, 8.28, 35.69], [-3.8, 8.18, 35.88], [-6.22, 6.55, 34.11], [-1.9, 9.8, 33.78], [-3.8, 7.86, 32.95], [-6.0, 4.98, 32.26], [-3.56, 12.18, 31.62], [-5.98, 8.85, 31.19], [-1.52, 6.76, 52.66], [0.75, 7.98, 51.49], [-1.56, 4.92, 51.65], [-3.83, 4.52, 51.49], [-1.58, 3.07, 50.5], [-1.57, 6.32, 49.72], [-3.82, 4.96, 48.43], [-1.6, 1.79, 48.53], [0.75, 8.42, 48.49], [-1.55, 6.61, 46.91], [-1.59, 3.39, 46.91], [0.74, 8.21, 45.32], [-1.57, 5.0, 45.32], [-3.83, 5.0, 45.32], [-1.59, 3.39, 43.72], [-1.55, 6.61, 43.72], [-3.83, 5.0, 42.12], [-1.61, 1.78, 42.12], [0.74, 8.21, 42.12], [-1.55, 6.61, 40.52], [-1.59, 3.39, 40.52], [0.74, 8.21, 38.92], [-1.57, 5.0, 38.92], [-3.83, 5.0, 38.92], [-1.59, 3.39, 37.32], [-1.55, 6.61, 37.32], [-3.83, 5.12, 36.01], [-1.6, 1.76, 35.73], [0.74, 8.25, 35.82], [-1.6, 6.47, 34.37], [-1.76, 2.69, 33.62], [0.58, 7.55, 33.04], [-1.67, 4.63, 32.7], [-3.86, 4.96, 33.27], [-1.3, 6.29, 31.42], [3.01, 6.76, 52.66], [0.67, 1.55, 51.49], [2.97, 4.92, 51.65], [0.7, 4.52, 51.49], [-6.03, 9.5, 50.5], [2.96, 6.32, 49.72], [0.71, 4.96, 48.43], [-6.04, 8.22, 48.53], [0.66, 1.99, 48.49], [2.98, 6.61, 46.91], [-6.03, 9.82, 46.91], [0.66, 1.78, 45.32], [2.96, 5.0, 45.32], [0.7, 5.0, 45.32], [-6.03, 9.82, 43.72], [2.98, 6.61, 43.72], [0.7, 5.0, 42.12], [-6.05, 8.21, 42.12], [0.66, 1.78, 42.12], [2.98, 6.61, 40.52], [-6.03, 9.82, 40.52], [0.66, 1.78, 38.92], [2.96, 5.0, 38.92], [0.7, 5.0, 38.92], [-6.03, 9.82, 37.32], [2.98, 6.61, 37.32], [0.7, 5.04, 36.03], [-6.05, 8.23, 35.71], [0.67, 2.02, 35.83], [3.21, 6.36, 34.25], [-5.55, 9.85, 34.0], [0.78, 1.71, 33.04], [2.86, 4.93, 32.49], [0.63, 4.59, 33.29], [-3.48, 2.77, 31.05]], "relaxed_positions_A": [[-1.15, 5.7, 8.16], [-3.68, 9.84, 8.76], [-5.9, 6.82, 8.74], [-5.58, 8.9, 7.82], [0.1, 2.42, 10.17], [-6.47, 9.46, 9.96], [-2.25, 6.43, 10.16], [2.31, 5.52, 10.17], [-5.54, 8.83, 12.1], [-5.59, 6.42, 12.11], [-3.25, 9.66, 12.13], [-1.07, 5.65, 12.15], [2.34, 5.64, 14.09], [-2.18, 6.43, 14.11], [2.3, 3.22, 14.11], [0.02, 2.4, 14.12], [-1.07, 5.61, 16.07], [-3.27, 9.65, 16.08], [-5.58, 6.43, 16.08], [-5.54, 8.85, 16.1], [0.04, 2.42, 18.05], [2.3, 3.22, 18.06], [-2.18, 6.43, 18.06], [2.33, 5.61, 18.08], [-5.56, 8.83, 20.03], [-5.58, 6.43, 20.04], [-3.27, 9.65, 20.04], [-1.05, 5.64, 20.06], [2.34, 5.64, 22.0], [-2.18, 6.43, 22.02], [2.3, 3.22, 22.02], [0.02, 2.4, 22.03], [-1.07, 5.61, 23.98], [-3.27, 9.65, 24.0], [-5.58, 6.43, 24.0], [-5.54, 8.85, 24.01], [0.04, 2.44, 25.95], [2.3, 3.23, 25.96], [-2.17, 6.44, 25.98], [2.32, 5.61, 26.02], [-5.53, 8.81, 27.88], [-5.58, 6.42, 27.96], [-3.27, 9.68, 27.98], [-1.1, 5.63, 28.01], [2.33, 5.6, 30.09], [-0.07, 0.02, 29.86], [2.21, 3.22, 29.75], [-0.07, 2.44, 29.96], [-7.94, 5.7, 8.16], [-1.49, 3.41, 8.76], [0.89, 6.82, 8.74], [-3.4, 2.47, 7.82], [-2.09, 8.85, 10.17], [0.32, 9.46, 9.96], [4.54, 6.43, 10.16], [-4.49, 5.52, 10.17], [1.25, 8.83, 12.1], [1.21, 6.42, 12.11], [-1.07, 3.23, 12.13], [-7.86, 5.65, 12.15], [-4.45, 5.64, 14.09], [0.0, 0.0, 14.11], [0.12, 9.65, 14.11], [-2.16, 8.83, 14.12], [-3.25, 12.05, 16.07], [-1.09, 3.22, 16.08], [1.21, 6.43, 16.08], [-3.36, 2.42, 16.1], [-2.14, 8.85, 18.05], [-4.49, 3.22, 18.06], [0.0, 0.0, 18.06], [-4.47, 5.61, 18.08], [1.23, 8.83, 20.03], [1.21, 6.43, 20.04], [-1.09, 3.22, 20.04], [-7.84, 5.64, 20.06], [-4.45, 5.64, 22.0], [0.0, 0.0, 22.02], [-4.49, 3.22, 22.02], [-2.16, 8.83, 22.03], [-3.25, 12.05, 23.98], [-1.09, 3.22, 24.0], [1.21, 6.43, 24.0], [-3.36, 2.42, 24.01], [-2.16, 8.87, 25.97], [0.09, 9.66, 25.93], [0.0, 0.01, 25.98], [-4.46, 5.61, 26.0], [1.23, 8.81, 27.85], [1.14, 6.45, 27.93], [-1.1, 3.19, 27.95], [-7.84, 5.67, 27.97], [-4.6, 5.74, 30.03], [-2.41, 6.63, 29.7], [-4.48, 3.38, 29.71], [-2.16, 9.0, 30.0], [-6.04, 6.76, 52.6], [-3.77, 7.98, 51.43], [-6.08, 4.92, 51.59], [-3.74, 10.95, 51.43], [-1.49, 9.5, 50.44], [-6.09, 6.32, 49.66], [-3.73, 11.39, 48.37], [-1.51, 8.22, 48.47], [-3.77, 8.42, 48.43], [-6.07, 6.6, 46.85], [-1.5, 9.82, 46.85], [-3.78, 8.21, 45.25], [-6.09, 5.0, 45.25], [-3.74, 11.43, 45.25], [-1.5, 9.82, 43.65], [-6.07, 6.6, 43.65], [-3.74, 11.43, 42.06], [-1.52, 8.21, 42.06], [-3.78, 8.21, 42.06], [-6.07, 6.6, 40.46], [-1.5, 9.82, 40.46], [-3.78, 8.21, 38.86], [-6.09, 5.0, 38.86], [-3.74, 11.43, 38.86], [-1.5, 9.82, 37.26], [-6.07, 6.6, 37.26], [-3.7, 11.35, 35.74], [-1.53, 8.28, 35.62], [-3.79, 8.18, 35.88], [-6.19, 6.55, 34.12], [-1.9, 9.82, 33.81], [-3.78, 7.85, 32.9], [-6.0, 4.98, 32.2], [-3.63, 12.14, 31.67], [-6.01, 8.85, 31.22], [-1.51, 6.76, 52.6], [0.76, 7.98, 51.43], [-1.55, 4.92, 51.59], [-3.82, 4.52, 51.43], [-1.57, 3.07, 50.44], [-1.56, 6.32, 49.66], [-3.81, 4.96, 48.37], [-1.59, 1.78, 48.47], [0.75, 8.42, 48.43], [-1.54, 6.6, 46.85], [-1.58, 3.39, 46.85], [0.74, 8.21, 45.25], [-1.56, 5.0, 45.25], [-3.82, 5.0, 45.25], [-1.58, 3.39, 43.65], [-1.54, 6.6, 43.65], [-3.82, 5.0, 42.06], [-1.6, 1.78, 42.06], [0.74, 8.21, 42.06], [-1.54, 6.6, 40.46], [-1.58, 3.39, 40.46], [0.74, 8.21, 38.86], [-1.56, 5.0, 38.86], [-3.82, 5.0, 38.86], [-1.58, 3.39, 37.26], [-1.54, 6.6, 37.26], [-3.82, 5.11, 35.92], [-1.59, 1.76, 35.67], [0.74, 8.23, 35.82], [-1.59, 6.45, 34.35], [-1.77, 2.66, 33.61], [0.6, 7.52, 32.98], [-1.68, 4.58, 32.61], [-3.84, 4.94, 33.23], [-1.32, 6.31, 31.42], [3.02, 6.76, 52.6], [0.68, 1.55, 51.43], [2.97, 4.92, 51.59], [0.71, 4.52, 51.43], [-6.02, 9.5, 50.44], [2.97, 6.32, 49.66], [0.71, 4.96, 48.37], [-6.04, 8.22, 48.47], [0.67, 1.99, 48.43], [2.99, 6.6, 46.85], [-6.03, 9.82, 46.85], [0.66, 1.78, 45.25], [2.97, 5.0, 45.25], [0.7, 5.0, 45.25], [-6.03, 9.82, 43.65], [2.99, 6.6, 43.65], [0.7, 5.0, 42.06], [-6.05, 8.21, 42.06], [0.66, 1.78, 42.06], [2.99, 6.6, 40.46], [-6.03, 9.82, 40.46], [0.66, 1.78, 38.86], [2.97, 5.0, 38.86], [0.7, 5.0, 38.86], [-6.03, 9.82, 37.26], [2.99, 6.6, 37.26], [0.71, 5.05, 35.95], [-6.04, 8.23, 35.65], [0.68, 2.0, 35.85], [3.19, 6.33, 34.29], [-5.55, 9.86, 34.03], [0.79, 1.68, 33.03], [2.9, 4.91, 32.47], [0.59, 4.54, 33.25], [-3.43, 2.83, 31.09]], "largest_force_eV_per_A": 0.013}, "notes_on_the_results": {"warnings": ["RbHgF₃'s bare levels, and so the dipole, are those of its partly filled plane, and may be far from a real surface's. So may the line-up, where the crystals hardly bond.", "In r²SCAN's narrower gaps the two crystals' bands overlap, so charge that passes between them may make the offsets too small.", "The joined cell has rearranged, moving an atom of F in RbHgF₃ by 3.2 Å, and another search could end elsewhere."]}, "run_times": ["structure search with the learned potential PET-MAD and D3 (201 atoms): 848 s on 16 vCPUs (AMD EPYC).", "r²SCAN+rVV10 potentials and edges of a bulk crystal in our DFT code, 2 runs (5 to 8 atoms): 4 to 7 s each on 16 vCPUs (AMD EPYC).", "HSE06 band edges of a bulk crystal in our DFT code, 2 runs (5 to 8 atoms): 5 to 14 s each on 16 vCPUs (AMD EPYC).", "r²SCAN+rVV10 relaxation of a slab in our DFT code, 3 runs (96 to 201 atoms): 119 to 941 s each on 16 vCPUs (AMD EPYC, Intel Xeon).", "r²SCAN+rVV10 single point of a slab in our DFT code, 3 runs (96 to 201 atoms): 75 to 555 s each on 16 vCPUs (AMD EPYC)."]}